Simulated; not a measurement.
{"film": "amorphous InGaZnO₄", "defect": "an added H₂ molecule", "series": "H₂ molecules in amorphous InGaZnO₄, from site to site", "method": "Plane-wave PAW DFT in our DFT code, at the one k-point (¼, ¼, ¼) and at the film's own fixed lattice. r²SCAN found the structures, with the middle of a smooth cutoff at 330 eV in the searches and then at 540 eV. HSE06, DD-PBE0 and HISS are single points at those structures, at 510 eV. DD-PBE0 has 1/ε∞ = 0.276 of exact exchange, by the film's calculated ε∞, and HISS is a double range-separated hybrid. An even number of electrons was relaxed without spin, and then tested for a lower magnetic state in r²SCAN, but in the hybrids only at saddles with a narrow gap. \"HSE06, relaxed\" is no single point, but has each structure converged again in HSE06. At each charge DFT relaxed starting structures about the site, and for a full shell that stayed there a learned potential proposed more. The lowest form at the site was taken, which needn't be the lowest in the cell. Where hops were searched, it then settled, step by step, into any lower minimum that it reaches with its electrons kept, either over less than 0.2 eV or, if that minimum is no hop away, by a way no higher than its lowest hop. Values are for the settled form unless they say otherwise. Only intact H₂ was searched, and a split pair may lie lower. Its turning is treated as a harmonic vibration, which is crude in a wide void. A hop moves an O or H by over 1.5 Å to another site, or changes what an H is bonded to. It keeps any trapped electrons at every minimum and saddle on its way, and in r²SCAN has a barrier back of at least 0.15 eV. Its barrier is r²SCAN's highest saddle over the start, with no zero-point energy or correction for images. Where it has several, those within 0.1 eV of that one were tested too, and some lower ones, as where its prefactor is large. Its rate adds the waiting time over any of them that lengthens the wait by a quarter or more in some method. An untested one may still be the slowest. A rate is along that one way, and counts no time in any minimum but the start. A hop's end may fall further. A single hop may be undone, so these aren't the activation energies of diffusion. Climbing-image nudged elastic bands (NEBs) ran towards the likeliest neighbouring minima. A saddle was sought at each hump, and any that converged was relaxed down both sides, until saddles, or NEBs with no hump, joined the two ends, or a few rounds had run. The lowest hops found are given, with each sort of end in turn. Rates are from harmonic transition-state theory with quantum modes and no thermal expansion, times Skodje and Truhlar's tunnelling factor for a parabolic barrier. A prefactor is one saddle's rate divided by exp(−barrier/kT), so it includes the zero-point energy, which the barrier leaves out. Every method's rate has r²SCAN's prefactor, in which any other mode within 15 cm⁻¹ of zero counts as 15. The modes are the whole cell's, at the lower cutoff. Structures and charges are r²SCAN's. In, Ga and Zn count as bonded to O within 2.65, 2.35 and 2.5 Å, and to H within 2.45, 2.2 and 2.25. A bond to O is broken or made if it passes that by 0.15 Å on both sides. Coordinates are in Å from the O, the vacant site, the H or the middle of two H.", "film's_making": "The film is modelled by 8 cubic, periodic and stoichiometric cells of 168 atoms, with no surface and no hydrogen of their own. A learned potential cooled each from a melt, at 10 K/ps from 1,900 to 700 K, at no pressure. r²SCAN relaxed the cells to zero pressure, though a cube keeps a shear stress of about 1 GPa, and aged them: it put a vacancy (neutral, and +2) or a proton at each O, or a hydride beside each metal atom, relaxed, undid that and relaxed again, and kept any form that was over 0.04 eV lower with no O–O or metal–metal bond. A wider search can still find lower ones. A sputtered or ALD film isn't made so, and its structure may differ.", "known_errors": "At 34 sites r²SCAN's search was repeated with twice the effort and another seed. Of their 50 lowest barriers, 37 stayed within 0.05 eV. The rest moved by a median of 24%, and three several-fold, mostly as the defect began in another form. At the full cutoff and with opposite finite differences, 12 hops' r²SCAN prefactors moved by 0.08 of a decade (root mean square; 20%), but the harmonic approximation itself wasn't tested. Converged again in cells eight times as large, in r²SCAN at the lower cutoff, 61 barriers moved by 0.10 eV (root mean square; 12% of their mean), and most where the defect rearranges the film widely. Nine more had saddles whose filled level lay over r²SCAN's conduction edge or within 0.3 eV of it, and at least four of those ionised. Even with their electrons kept at the defect, the nine fell by 25% on average (17% in HSE06 at those structures), and two by over 75%. At the same structures, 31 r²SCAN barriers differed in VASP by 0.05 eV (root mean square; 6%). Against the RPA at the same structures, 36 barriers of defects with H were on average 12% lower in r²SCAN, and 7 to 8% in HSE06 and DD-PBE0, while HISS's scattered by 12%. For 24 of bare vacancies, the root mean square difference was 5% in HSE06 and DD-PBE0, 10% in r²SCAN and 14% in HISS.", "lab_check": "We found no measured barrier or rate that is known to be this defect's, so these values are unchecked. Models of films' anneals and transistors' drift that were built on like calculations have missed their tests against measurements.", "cell": {"atoms": "In24 Ga24 Zn24 O96", "side_Å": 12.93, "film's_density_g/cm³": 5.84}, "site": "cell 1, site 133, an O that was chosen beside its cell's widest void", "charges": [{"charge": "0", "start": {"hydrogen_is": "H₂", "hydrogen": [{"nearest_O_Å": 2.858, "other_H_Å": 0.746, "Bader_charge_e": -0.02}, {"nearest_O_Å": 2.648, "other_H_Å": 0.746, "Bader_charge_e": 0.01}]}, "search": "33 relaxations at neighbouring places, 31 NEBs and 31 saddles, after pooling with another search in this cell", "hops": [{"hop": "from H₂ to one H on metal and a hydroxyl", "saddles_on_the_way": 3, "H_moves_Å": [1.85, 1.66], "film's_change": {"furthest_move": "O by 0.79 Å", "move_over_0.5_Å": "2 O and 1 Zn", "bonds_broken": "2 In–O, 1 Ga–O and 2 Zn–O", "bonds_made": "1 Ga–O and 2 Zn–O"}, "saddle": {"its_unstable_mode_moves_most": "H", "hydrogen": [{"nearest_O_Å": 1.264, "next_O_Å": 2.91, "between_those_O_Å": 3.64, "nearest_O's_metals": "In at 2.12 Å (5 O), Ga at 2.16 Å (5 O), In at 2.20 Å (5 O)", "other_H_Å": 0.998, "Bader_charge_e": 0.41}, {"nearest_O_Å": 2.257, "its_metals": "In at 2.05 Å (5 O)", "other_H_Å": 0.998, "Bader_charge_e": -0.4}], "atoms_within_3.5_Å_of_the_moving_H_xyz": "H 0.00 0.00 0.00; H -0.81 0.00 0.59; O 1.09 0.10 -0.62; In 1.81 1.87 0.29; In -1.41 1.44 1.91; O -1.73 2.34 -0.12; O 0.66 1.91 2.09; O -0.65 0.30 -2.84; In 2.52 -1.56 -0.38; Ga 1.15 -0.11 -2.77; O 0.96 -2.94 -1.21; O -1.18 -0.38 3.24", "imaginary_wavenumber_cm⁻¹": 950}, "end": {"hydrogen_is": "one H on metal and a hydroxyl", "hydrogen": [{"nearest_O_Å": 0.979, "next_O_Å": 2.73, "between_those_O_Å": 2.87, "nearest_O's_metals": "In at 2.14 Å (5 O), In at 2.26 Å (5 O)", "other_H_Å": 1.9, "Bader_charge_e": 0.6}, {"nearest_O_Å": 2.654, "its_metals": "In at 1.80 Å (5 O)", "other_H_Å": 1.9, "Bader_charge_e": -0.42}]}, "end_over_the_start_eV": {"r²SCAN": 0.41, "HSE06": 0.31, "DD-PBE0": 0.3, "HISS": 0.33, "HSE06, relaxed": 0.29}, "barrier_eV": {"r²SCAN": 0.72, "HSE06": 0.71, "DD-PBE0": 0.73, "HISS": 0.84, "HSE06, relaxed": 0.7}, "barrier's_range_across_methods": {"eV": 0.13, "percent_of_their_mean": 18}, "zero-point_change_eV": 0.01, "rates": {"100 °C": {"prefactor_THz": 2.0, "log10_of_the_rate_per_second": {"r²SCAN": 2.6, "HSE06": 2.7, "DD-PBE0": 2.4, "HISS": 1.0, "HSE06, relaxed": 2.8}, "range_in_decades": 1.8, "H's_rate_over_D's": 3.1}, "250 °C": {"prefactor_THz": 0.87, "log10_of_the_rate_per_second": {"r²SCAN": 5.0, "HSE06": 5.1, "DD-PBE0": 4.9, "HISS": 3.9, "HSE06, relaxed": 5.1}, "range_in_decades": 1.3, "H's_rate_over_D's": 2.5}, "400 °C": {"prefactor_THz": 0.53, "log10_of_the_rate_per_second": {"r²SCAN": 6.4, "HSE06": 6.4, "DD-PBE0": 6.2, "HISS": 5.4, "HSE06, relaxed": 6.4}, "range_in_decades": 1.0, "H's_rate_over_D's": 2.2}}}, {"hop": "from H₂ to one H on metal and a hydroxyl", "saddles_on_the_way": 1, "H_moves_Å": [2.25, 2.88], "film's_change": {"furthest_move": "O by 0.64 Å", "move_over_0.5_Å": "2 O, 1 Ga, 2 Zn and 1 In", "bonds_broken": "1 In–O and 1 Zn–O", "bonds_made": "1 In–O, 1 Ga–O and 2 Zn–O"}, "saddle": {"its_unstable_mode_moves_most": "H", "hydrogen": [{"nearest_O_Å": 2.234, "its_metals": "In at 1.99 Å (5 O)", "other_H_Å": 0.913, "Bader_charge_e": -0.36}, {"nearest_O_Å": 1.321, "next_O_Å": 2.7, "between_those_O_Å": 2.79, "nearest_O's_metals": "Ga at 1.80 Å (4 O), Ga at 1.86 Å (5 O)", "its_metals": "In at 2.33 Å (5 O)", "other_H_Å": 0.913, "Bader_charge_e": 0.38}], "atoms_within_3.5_Å_of_the_moving_H_xyz": "H 0.00 0.00 0.00; H 0.19 -0.67 0.59; O -0.33 0.97 -0.84; In 0.02 0.32 2.30; Ga -1.70 0.37 -1.94; O -2.40 -0.90 -0.84; Ga 0.77 2.28 -1.39; O -2.02 0.33 1.99; O 2.12 0.80 1.90; Zn -2.63 -1.21 0.99; O 2.75 -1.05 -1.23; In 3.17 0.63 -0.03; O 2.18 2.54 -0.27; O 0.06 2.44 2.38; O 0.63 -0.68 -3.31", "imaginary_wavenumber_cm⁻¹": 628}, "end": {"hydrogen_is": "one H on metal and a hydroxyl", "hydrogen": [{"nearest_O_Å": 2.339, "its_metals": "In at 1.82 Å (5 O)", "other_H_Å": 1.328, "Bader_charge_e": -0.44}, {"nearest_O_Å": 1.011, "next_O_Å": 2.65, "between_those_O_Å": 2.76, "nearest_O's_metals": "Ga at 1.84 Å (4 O), Ga at 1.90 Å (5 O)", "other_H_Å": 1.328, "Bader_charge_e": 0.58}]}, "end_over_the_start_eV": {"r²SCAN": 0.69, "HSE06": 0.67, "DD-PBE0": 0.67, "HISS": 0.8, "HSE06, relaxed": 0.64}, "barrier_eV": {"r²SCAN": 0.88, "HSE06": 0.93, "DD-PBE0": 0.94, "HISS": 1.08, "HSE06, relaxed": 0.92}, "barrier's_range_across_methods": {"eV": 0.2, "percent_of_their_mean": 21}, "zero-point_change_eV": 0.02, "rates": {"100 °C": {"prefactor_THz": 0.83, "log10_of_the_rate_per_second": {"r²SCAN": 0.0, "HSE06": -0.6, "DD-PBE0": -0.8, "HISS": -2.7, "HSE06, relaxed": -0.5}, "range_in_decades": 2.7, "H's_rate_over_D's": 1.8}, "250 °C": {"prefactor_THz": 0.55, "log10_of_the_rate_per_second": {"r²SCAN": 3.2, "HSE06": 2.8, "DD-PBE0": 2.7, "HISS": 1.3, "HSE06, relaxed": 2.9}, "range_in_decades": 1.9, "H's_rate_over_D's": 1.9}, "400 °C": {"prefactor_THz": 0.41, "log10_of_the_rate_per_second": {"r²SCAN": 5.0, "HSE06": 4.7, "DD-PBE0": 4.6, "HISS": 3.5, "HSE06, relaxed": 4.7}, "range_in_decades": 1.5, "H's_rate_over_D's": 1.8}}}, {"hop": "H₂ moves to another place", "saddles_on_the_way": 1, "H_moves_Å": [5.37, 5.25], "film's_change": {"furthest_move": "Ga by 1.40 Å", "move_over_0.5_Å": "1 Ga, 3 O, 1 In and 1 Zn", "bonds_broken": "3 In–O and 1 Ga–O", "bonds_made": "2 In–O, 3 Ga–O and 1 Zn–O"}, "saddle": {"its_unstable_mode_moves_most": "H", "hydrogen": [{"nearest_O_Å": 2.028, "its_metals": "In at 2.22 Å (4 O), In at 2.44 Å (5 O)", "other_H_Å": 0.776, "Bader_charge_e": -0.17}, {"nearest_O_Å": 1.706, "other_H_Å": 0.776, "Bader_charge_e": 0.14}], "atoms_within_3.5_Å_of_the_moving_H_xyz": "H 0.00 0.00 0.00; H 0.47 -0.49 0.38; O -0.14 1.55 -1.30; In -2.19 0.38 0.07; In 1.49 0.33 -1.90; O 1.42 -1.50 1.36; O -1.82 -1.57 1.04; O 2.65 0.98 -0.33; Ga -0.19 -2.18 1.85; O -1.91 2.36 0.66; O 0.58 -1.24 -2.92; O -2.48 0.90 -2.02; Ga -0.64 3.25 -0.42", "imaginary_wavenumber_cm⁻¹": 331}, "end": {"hydrogen_is": "H₂", "hydrogen": [{"nearest_O_Å": 2.311, "its_metals": "In at 2.43 Å (5 O)", "other_H_Å": 0.752, "Bader_charge_e": -0.02}, {"nearest_O_Å": 2.179, "other_H_Å": 0.752, "Bader_charge_e": -0.01}]}, "end_over_the_start_eV": {"r²SCAN": 0.98, "HSE06": 1.09, "DD-PBE0": 1.09, "HISS": 1.22}, "barrier_eV": {"r²SCAN": 1.62, "HSE06": 1.7, "DD-PBE0": 1.71, "HISS": 1.85, "HSE06, relaxed": 1.67}, "barrier's_range_across_methods": {"eV": 0.23, "percent_of_their_mean": 13}, "zero-point_change_eV": 0.04, "rates": {"100 °C": {"prefactor_THz": 0.71, "log10_of_the_rate_per_second": {"r²SCAN": -10.0, "HSE06": -11.1, "DD-PBE0": -11.3, "HISS": -13.1, "HSE06, relaxed": -10.8}, "range_in_decades": 3.1, "H's_rate_over_D's": 1.2}, "250 °C": {"prefactor_THz": 0.7, "log10_of_the_rate_per_second": {"r²SCAN": -3.8, "HSE06": -4.5, "DD-PBE0": -4.7, "HISS": -6.0, "HSE06, relaxed": -4.3}, "range_in_decades": 2.2, "H's_rate_over_D's": 1.4}, "400 °C": {"prefactor_THz": 0.66, "log10_of_the_rate_per_second": {"r²SCAN": -0.3, "HSE06": -0.9, "DD-PBE0": -1.0, "HISS": -2.0, "HSE06, relaxed": -0.7}, "range_in_decades": 1.7, "H's_rate_over_D's": 1.4}}, "notes": ["At the end, relaxing in HSE06 led to another structure, with a move of 0.7 Å, so that has no value."]}, {"hop": "H₂ moves to another place", "saddles_on_the_way": 1, "H_moves_Å": [4.96, 4.4], "film's_change": {"furthest_move": "O by 0.22 Å"}, "saddle": {"its_unstable_mode_moves_most": "H", "hydrogen": [{"nearest_O_Å": 2.058, "its_metals": "Zn at 1.80 Å (4 O), Zn at 2.15 Å (4 O)", "other_H_Å": 0.793, "Bader_charge_e": -0.17}, {"nearest_O_Å": 1.607, "its_metals": "Zn at 2.01 Å (4 O), Zn at 2.06 Å (4 O)", "other_H_Å": 0.793, "Bader_charge_e": 0.17}], "atoms_within_3.5_Å_of_the_moving_H_xyz": "H 0.00 0.00 0.00; H -0.21 -0.03 0.76; Zn 0.09 -1.79 -0.16; O 0.27 -0.88 -1.84; Zn -0.39 2.02 0.63; O -0.42 0.62 2.22; O 0.32 2.04 -1.17; In -0.66 0.80 -2.54; O 1.24 -2.21 1.34; O -2.23 1.77 0.78; O -1.57 -2.63 0.42; Ga 1.13 0.52 3.15", "imaginary_wavenumber_cm⁻¹": 348}, "end": {"hydrogen_is": "H₂", "hydrogen": [{"nearest_O_Å": 2.353, "its_metals": "In at 2.41 Å (5 O)", "other_H_Å": 0.768, "Bader_charge_e": -0.14}, {"nearest_O_Å": 1.856, "other_H_Å": 0.768, "Bader_charge_e": 0.12}]}, "end_over_the_start_eV": {"r²SCAN": 0.42, "HSE06": 0.44, "DD-PBE0": 0.41, "HISS": 0.36, "HSE06, relaxed": 0.44}, "barrier_eV": {"r²SCAN": 1.97, "HSE06": 2.02, "DD-PBE0": 2.02, "HISS": 2.1, "HSE06, relaxed": 2.02}, "barrier's_range_across_methods": {"eV": 0.14, "percent_of_their_mean": 7}, "zero-point_change_eV": 0.1, "rates": {"100 °C": {"prefactor_THz": 0.034, "log10_of_the_rate_per_second": {"r²SCAN": -16.0, "HSE06": -16.8, "DD-PBE0": -16.8, "HISS": -17.9, "HSE06, relaxed": -16.7}, "range_in_decades": 1.9, "H's_rate_over_D's": 1.0}, "250 °C": {"prefactor_THz": 0.047, "log10_of_the_rate_per_second": {"r²SCAN": -8.3, "HSE06": -8.8, "DD-PBE0": -8.8, "HISS": -9.6, "HSE06, relaxed": -8.8}, "range_in_decades": 1.3, "H's_rate_over_D's": 1.2}, "400 °C": {"prefactor_THz": 0.051, "log10_of_the_rate_per_second": {"r²SCAN": -4.0, "HSE06": -4.4, "DD-PBE0": -4.4, "HISS": -5.1, "HSE06, relaxed": -4.4}, "range_in_decades": 1.0, "H's_rate_over_D's": 1.4}}}]}], "note_on_the_runs": "A run of rough relaxations has up to four, with the time of all and the steps of the longest.", "run_times": ["rough r²SCAN relaxations of a search, in our DFT code, 9 runs (170 atoms): 13 to 35 s each on one H200.", "rough r²SCAN bands, with their saddles and descents, in our DFT code, 22 runs (170 atoms): 19 to 92 s each on one H200.", "rough r²SCAN bands, with their saddles and descents, in our DFT code, 9 runs (170 atoms): 84 to 884 s each on 8 vCPUs (AMD EPYC).", "a rough r²SCAN saddle and its descents, in our DFT code (170 atoms): 1,330 s on 4 vCPUs (Intel Xeon).", "r²SCAN saddle search and single point, in our DFT code, 4 runs (170 atoms): 181 to 383 s each on 8 vCPUs (AMD EPYC, AMD EPYC 9755).", "single points in HSE06, DD-PBE0, HISS, with the search for lower states, in our DFT code, 6 runs (170 atoms): 39 to 68 s each on one H200.", "HSE06 saddle search and single point, in our DFT code, 3 runs (170 atoms): 27 to 36 s each on one H200.", "r²SCAN relaxation and single point, in our DFT code, 4 runs (170 atoms): 160 to 384 s each on 8 vCPUs (AMD EPYC, AMD EPYC 9755).", "HSE06 relaxation and single point, in our DFT code, 3 runs (170 atoms): 20 to 28 s each on one H200.", "the whole cell's rough r²SCAN force constants, by finite differences, in our DFT code, 4 runs (170 atoms): 175 to 206 s each on one H200.", "single points in HSE06, DD-PBE0, HISS, with the search for lower states, in our DFT code, 2 runs (170 atoms): 40 to 43 s each on one H100.", "HSE06 saddle search and single point, in our DFT code (170 atoms): 31 s on one H100.", "HSE06 relaxation and single point, in our DFT code (170 atoms): 25 s on one H100.", "the whole cell's rough r²SCAN force constants, by finite differences, in our DFT code (170 atoms): 289 s on one H100."]}